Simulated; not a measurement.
{"series": "Adsorption of the compounds MF4 on TiN(111), with a full layer of O in the places of the next N", "what_changes": "the central atom M", "about": "These values are gathered from the members' own records, and the series may have further members that aren't given here. A pair of members is compared in the methods that have both. The methods disagree on it if two put it in opposite orders, each by more than any stated margin, and it's otherwise too close to tell if one is within that margin. Signs are counted likewise. A percentage is null where the mean size is within the margin. Agreement between methods doesn't show that they're right.", "quantities": [{"quantity": "adsorption energy, in eV", "methods_and_checks": ["Plane-wave PAW DFT, with one adsorbate in a periodic slab's cell. A learned potential proposed the poses, r²SCAN+rVV10 relaxed the best, and the other functionals took its lowest structure, which they relaxed again on metals and left as it was elsewhere, so another form may be lower in them. Each value is for the lowest structure found in which the adsorbate stays whole, counted from the clean slab and the free adsorbate, and is negative for binding. A member that reacted in every start, or in effect in its lowest structure, is missing. Reactions weren't searched for and no barrier was calculated, so a member with no remark on a lower product may be only metastable too. Members can also differ in their cell, as each one's coverage shows, and unlike surfaces in their slab's thickness and in how fully they're ended."], "members": [{"member": "CF4", "note": "1.1 per nm²; no bond to the surface; its class is unchecked against measurements", "r²SCAN+rVV10": -0.24, "rev-vdW-DF2": -0.17, "vdW-DF2": -0.2}, {"member": "SiF4", "note": "1.1 per nm²; no bond to the surface; its class is unchecked against measurements", "r²SCAN+rVV10": -0.33, "rev-vdW-DF2": -0.23, "vdW-DF2": -0.27}, {"member": "HfF4", "note": "1.1 per nm²; Hf bonded to the surface's O at 2.07 Å, with 1 Hf–F bond much stretched, with 3 Ti–N bonds of the slab opened; the search also met a lower product of a reaction, at -1.79 eV in r²SCAN+rVV10; its class is unchecked against measurements; its own record has a doubt", "r²SCAN+rVV10": -1.1, "vdW-DF2": -1.47}], "agreement": {"margin": 0.05, "all methods": {"on_each_member's_sign": {"agree": 3, "disagree": 0}, "on_each_pair's_order": {"agree": 3, "disagree": 0}}, "vdW-DF2 against r²SCAN+rVV10": {"on_each_member's_sign": {"agree": 3, "disagree": 0}, "on_each_pair's_order": {"agree": 3, "disagree": 0}, "mean_difference": -0.09, "mean_absolute_difference_as_percent_of_the_mean_size": 28.1, "mean_absolute_difference_in_changes_between_members_as_percent_of_their_mean_size": 50.0}, "rev-vdW-DF2 against r²SCAN+rVV10": {"on_each_member's_sign": {"agree": 2, "disagree": 0}, "on_each_pair's_order": {"agree": 1, "disagree": 0}, "mean_difference": 0.085, "mean_absolute_difference_as_percent_of_the_mean_size": 29.8, "mean_absolute_difference_in_changes_between_members_as_percent_of_their_mean_size": 33.3}}}]}